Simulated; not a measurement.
{"formula": "K8PuO6", "space_group": "R-3", "property": "plasma frequency and Fermi velocity", "method": {"name": "r²SCAN+rVV10", "program": "The DFT code and BoltzTraP2 26.3.1", "known_error": "In our tests on 28 metals, its plasma frequencies missed the measured ones by 13% in the median and were mostly too high, most of all in the magnets Fe and FeSn, at 1.7 and 2.6 times the measured."}, "notes": ["BoltzTraP2 interpolated the bands from 6526 irreducible k-points. The sums over the Fermi surface are at 300 K, without spin–orbit coupling. The plasma frequency is Drude's, unscreened. All electrons are taken to have one mean free path λ, which isn't calculated. Correlations that make electrons heavier are left out.", "In reality an actinide's 5f bands are much changed by spin–orbit coupling and by correlation, which are left out, so these figures are only a rough guide wherever those bands reach the Fermi level.", "These are the figures of the magnetic order that is given, and can change much with that order.", "The remaining notes are on the crystal's structure and ground state.", "A partly filled 5f shell has several states in r²SCAN, and a calculation can end in one that is up to 0.1 eV per atom above the lowest, with another gap and another ranking of the magnetic orders.", "r²SCAN+rVV10 can give a metal moments that are too large, or that the real one lacks, and can choose the wrong order."], "caution": "Some of these results are doubtful; see the notes after them.", "values": {"plasma_frequency_eV": 0.51, "rms_fermi_velocity_1e5_m_per_s": 1.93, "resistivity_times_mean_free_path_1e-16_ohm_m2": 627, "lowest_plasma_frequency_eV": 0.07, "highest_plasma_frequency_eV": 0.62, "resistivity_times_mean_free_path_along_best_axis_1e-16_ohm_m2": 440, "resistivity_times_mean_free_path_along_worst_axis_1e-16_ohm_m2": null, "spin_polarisation_of_current_percent": -97}, "structure": {"cell": {"a": 6.501, "c": 30.05}, "sites": [["K", "6c", 0, 0, 0.3334], ["K", "18f", -0.0003, 0.3526, 0.9082], ["Pu", "3a", 0, 0, 0], ["O", "18f", 0.0002, 0.7383, 0.9587]], "relaxed_in": "r²SCAN+rVV10", "starting_structure": "a guess, made by putting other elements into another crystal's structure, and relaxing or resizing it with learned potentials"}, "ground_state": {"method": "r²SCAN+rVV10", "program": "dft", "energy_above_hull_meV_per_atom": 18, "magnetic_order": "ferromagnetic", "kind_of_order_is_decided_in_this_method": false}, "notes_on_the_results": {"notes": ["The plasma frequency is 0.62 eV in the ab plane and 0.07 along c, with a root mean square of 0.51.", "The resistivity times λ is 440 × 10⁻¹⁶ Ω m² in the ab plane and 4100 along c, with a harmonic mean of 627. A product of over 999 isn't given as a value, since it is only rough, and the k-mesh's noise can make it far too low.", "The mean plasma frequency is 0.06 eV for the majority spin and 0.50 eV for the minority spin, which add in squares. In these sums the two spins have 0.05 and 0.02 states per eV and atom, with root-mean-square velocities of 0.26 and 3.64 × 10⁵ m/s. With one relaxation time, the current's spin polarisation is 97%, in favour of the minority spin.", "A plasma frequency under 0.2 eV may be mostly the k-mesh's noise.", "In this method it has few carriers, whose number rests on a slight overlap of the bands, so these figures are only rough.", "The remaining notes are on the crystal's structure and ground state.", "The ground state's moments on plutonium are the spins alone, without the orbital moments that spin–orbit coupling brings. The real moments on plutonium, and their order, may be quite different, or they may vanish.", "The magnetic order is undecided, since the lowest states are too close to rank with confidence.", "A distortion to a lower symmetry strains the crystal by up to 0.3% and shifts atoms by up to 0.01 Å, which is averaged out in the structure that is given.", "r²SCAN puts the filled 5f levels of plutonium too high and the empty ones too low, which can close a gap, and then makes its magnetic order unreliable. Such salts are usually insulators, so the real crystal may well have a gap.", "Spin–orbit coupling takes the ground state's density of states at the Fermi level from 0.10 to 0.00 per eV per atom.", "The moments vanish in a run with spin–orbit coupling, so the magnetic order that is given may exist only without it."]}, "run_times": {"this_property": ["r²SCAN+rVV10 single point with band energies, 19 runs (15 atoms, 256 k-points, spin-polarised): from 1.8 min (bands at 320 k-points) to 11 min (bands at 726 k-points) on 16 vCPUs, summing to 96 min.", "BoltzTraP2, band interpolation and Boltzmann transport, 4 runs (15 atoms, 6 bands): from 2 s (114 irreducible k-points) to 22 s (2,202 irreducible k-points) on 4 vCPUs (AMD EPYC), summing to 30 s.", "BoltzTraP2, band interpolation and Boltzmann transport (15 atoms, 6 bands, 6,526 irreducible k-points): 81 s on 32 vCPUs (Intel Xeon).", "Together these used 26 vCPU-hours."]}}